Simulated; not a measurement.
{"formula": "Sn3O4", "space_group": "P4_2/mbc", "property": "Bader charges", "method": {"name": "r²SCAN, with Bader's analysis of the density", "program": "our DFT code", "known_error": "In our tests on over 100 crystals, our DFT code's and VASP's mean charges of an element differed by 0.01 e in the median, and by about 0.3 e at most, in perchlorates, where our DFT code's match a calculation with all the electrons."}, "notes": ["Sites are numbered by element in the order of the structure's list, and are given only where an element's atoms differ by 0.05 e or more.", "A Bader charge is not an oxidation state: in a salt it's usually smaller, and in an alloy it also counts how the atoms share the space.", "Our own script averages the atoms' charges, and gives any maximum of the density on a bond between two like atoms of a non-metal or metalloid to those atoms.", "The values leave out spin–orbit coupling.", "The remaining notes are on the crystal's structure and ground state.", "The gap in r²SCAN is typically 20 to 30% too narrow, by our tests."], "values": {"mean_charges_e": {"Sn": 1.77, "O": -1.33}, "charges_of_unlike_sites_e": {"Sn1": 2.54, "Sn2": 1.39}, "mean_basin_volumes_Å3": {"Sn": 19.8, "O": 14.4}}, "structure": {"cell": {"a": 8.678, "c": 6.222}, "sites": [["Sn", "4d", 0, 0.5, 0.25], ["Sn", "8h", 0.1482, 0.1657, 0], ["O", "8g", 0.3314, 0.8314, 0.25], ["O", "8h", 0.1002, 0.6246, 0]], "relaxed_in": "r²SCAN", "starting_structure": "a guess, made by putting other elements into another crystal's structure, and relaxing or resizing it with learned potentials"}, "ground_state": {"method": "r²SCAN", "program": "our DFT code", "energy_above_hull_meV_per_atom": 38, "magnetic_order": "none"}, "run_times": {"this_property": ["Our DFT code, r²SCAN single point with Bader charges (28 atoms, 72 k-points): 29 s on 4 vCPUs (AMD EPYC)."]}}